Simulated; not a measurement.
{"formula": "CaScAg2", "space_group": "P4/mmm", "property": "plasma frequency and Fermi velocity", "method": {"name": "r²SCAN", "program": "The DFT code and BoltzTraP2 26.3.1", "known_error": "In our tests on 28 metals, its plasma frequencies missed the measured ones by 13% in the median and were mostly too high, most of all in the magnets Fe and FeSn, at 1.7 and 2.6 times the measured."}, "notes": ["BoltzTraP2 interpolated the bands from 1365 irreducible k-points. The sums over the Fermi surface are at 300 K, without spin–orbit coupling. The plasma frequency is Drude's, unscreened. All electrons are taken to have one mean free path λ, which isn't calculated. Correlations that make electrons heavier are left out."], "structure": {"cell": {"a": 3.515, "c": 7.233}, "sites": [["Ca", "1a", 0, 0, 0], ["Sc", "1b", 0, 0, 0.5], ["Ag", "2h", 0.5, 0.5, 0.2881]], "relaxed_in": "r²SCAN", "starting_structure": "a guess, made by putting other elements into a known structure and scaling its cell"}, "values": {"plasma_frequency_eV": 5.03, "rms_fermi_velocity_1e5_m_per_s": 5.25, "resistivity_times_mean_free_path_1e-16_ohm_m2": 10.8, "lowest_plasma_frequency_eV": 4.48, "highest_plasma_frequency_eV": 5.28, "resistivity_times_mean_free_path_along_best_axis_1e-16_ohm_m2": 10.3, "resistivity_times_mean_free_path_along_worst_axis_1e-16_ohm_m2": 11.9}, "ground_state": {"method": "r²SCAN", "program": "dft", "energy_above_hull_meV_per_atom": 21, "magnetic_order": "none"}, "notes_on_the_results": {"notes": ["The plasma frequency is 5.28 eV in the ab plane and 4.48 along c, with a root mean square of 5.03. On their own k-mesh, these sums have 0.78 states per eV and atom at the Fermi level.", "The resistivity times λ is 10.3 × 10⁻¹⁶ Ω m² in the ab plane and 11.9 along c, with a harmonic mean of 10.8."]}, "run_times": {"this_property": ["r²SCAN single point with band energies, 6 runs (4 atoms, 486 k-points): from 11 s (bands at 92 k-points) to 17 s (bands at 320 k-points) on 4 vCPUs (AMD EPYC), summing to 86 s.", "r²SCAN single point with band energies (4 atoms, 486 k-points, bands at 1,365 k-points): 9 s on 16 vCPUs (AMD EPYC).", "BoltzTraP2, band interpolation and Boltzmann transport, 4 runs (4 atoms, 4 bands): from 8 s (92 irreducible k-points) to 22 s (1,365 irreducible k-points) on 4 vCPUs (AMD EPYC), summing to 48 s.", "Together these used 11 vCPU-minutes."]}}